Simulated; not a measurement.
{"title": "Ordered monolayers of R–COOH (R = dodecyl) on bare Ru(10-10)", "method": "Plane-wave PAW DFT in VASP 6.6.1, at 0 K with no vibrations. rev-vdW-DF2 relaxed the structures, and r²SCAN+rVV10, optB88-vdW and BEEF-vdW are single points on those. The three vdW-DFs use VASP's recommended PAW datasets at 500 eV, and r²SCAN+rVV10 harder ones at 600 eV. The single points have real-space projectors, a dipole correction and on a metal a finer mesh of k-points than the relaxations. Smearing is Gaussian, of 0.15 eV on a metal and otherwise 0.03, and energies are extrapolated to none. At each density, rigid molecules with extended chains were packed from random starts, the learned potential PET-MAD-S with D3 relaxed and varied the best of those, and DFT relaxed the lowest few. The free molecule is the lowest of up to four conformers, with its chain extended.", "known_errors": "This kind of calculation missed our marks against measured monolayers, each of which was compared at its measured density, or else at the one with the lowest energy per molecule. For 33 layers the change of work function was off by 0.5 to 0.6 eV (69 to 87%, by the functional), mostly too negative, which is about as poor as guessing one value. Only 8 of those were measured from a clean face, and there rev-vdW-DF2 was off by 0.4 eV (56%). The tilts of 22 were off by 23° (109%), mostly too large. The thicknesses of 13 were off by 18%, and the densities of 18 by 19%, both mostly too small. The energies are unchecked. A second, harder search of 55 random layers found a packing over 0.1 eV lower for 3 of them, by up to 0.3 eV (16%). It moved their changes of work function, which depend strongly on the packing, by about 0.14 eV (12%) on average, and by up to 1.6 eV. Finer k-points moved 16 layers' energies by at most 0.02 eV (0.3% on average). The layer is a perfect crystal with at most three molecules in its cell, on a flat face. So small a cell can space the heads unevenly, which overstates a layer's crowding. A real layer has disordered chains, domains and pinholes, and may rebuild the face, as thiolates do on Cu, Ag and Au by binding adatoms. The search started from the stated form of the head, with acidic protons free to move, so another form may be lower. No barrier to forming the layer, or to its falling apart, was calculated. The energies leave out the entropy that a gas loses on binding, and any solvent, so they don't by themselves say which density forms. ", "face": {"name": "bare Ru(10-10)", "made": "The slab was cut from the bulk crystal, with 8 atomic layers. The lowest 4 are held at the bulk's places. It keeps the lattice constants of r²SCAN+rVV10, and was relaxed again in each layer's own cell.", "caveat": "In r²SCAN+rVV10 this slab is slightly lower with weak magnetic moments, which are probably an artefact of the functional. The values here are with no spin."}, "molecule": {"formula": "C₁₃H₂₆O₂", "smiles": "OC(=O)CCCCCCCCCCCC", "R": "dodecyl"}, "equation": "R–COOH → RCOO* + ½ H₂", "notation": "* marks what is on the face, and a negative energy is downhill from the clean face and the gas. A tilt is from the face's normal, and the thickness runs from the clean face's highest atom to each molecule's highest, both other than H, and is averaged over the cell's molecules. The change of work function is that of the vacuum level over the face, against that under the slab.", "layers": [{"molecules_per_nm²": 4.36, "area_per_molecule_Å²": 22.9, "molecules_in_the_cell": 1, "k_points": "9×9", "energy_of_the_equation_per_molecule_eV": {"rev-vdW-DF2": -2.79, "r²SCAN+rVV10": -2.94, "optB88-vdW": -3.29, "BEEF-vdW": -2.36}, "energy_per_area_in_rev-vdW-DF2_eV_per_nm²": -12.2, "change_of_work_function_eV": {"rev-vdW-DF2": -1.41, "r²SCAN+rVV10": -1.38, "optB88-vdW": -1.37, "BEEF-vdW": -1.21}, "work_function_of_the_clean_slab_eV": {"rev-vdW-DF2": 5.04, "r²SCAN+rVV10": 4.83, "optB88-vdW": 5.05, "BEEF-vdW": 4.96}, "tilt_of_each_tail_degrees": [40], "thickness_Å": 14.4, "gauche_bonds_within_the_cell's_tails": 0, "each_molecule's_bonds_to_the_face_Å": ["O–Ru 2.06, O–Ru 2.07"], "packings_relaxed_with_the_potential": 80, "DFT's_other_packings_above_it_eV_per_molecule": [0.01, 0.01]}, {"molecules_per_nm²": 3.49, "area_per_molecule_Å²": 28.7, "molecules_in_the_cell": 2, "k_points": "5×7", "energy_of_the_equation_per_molecule_eV": {"rev-vdW-DF2": -2.72, "r²SCAN+rVV10": -2.87, "optB88-vdW": -3.19, "BEEF-vdW": -2.3}, "energy_per_area_in_rev-vdW-DF2_eV_per_nm²": -9.5, "change_of_work_function_eV": {"rev-vdW-DF2": -1.23, "r²SCAN+rVV10": -1.21, "optB88-vdW": -1.19, "BEEF-vdW": -1.06}, "work_function_of_the_clean_slab_eV": {"rev-vdW-DF2": 5.03, "r²SCAN+rVV10": 4.83, "optB88-vdW": 5.04, "BEEF-vdW": 4.95}, "tilt_of_each_tail_degrees": [53, 52], "thickness_Å": 12.1, "gauche_bonds_within_the_cell's_tails": 0, "each_molecule's_bonds_to_the_face_Å": ["O–Ru 2.06, O–Ru 2.08", "O–Ru 2.06, O–Ru 2.07"], "packings_relaxed_with_the_potential": 80, "DFT's_other_packings_above_it_eV_per_molecule": [0.0, 0.06]}], "between_the_densities": {"molecules_per_nm²_with_the_lowest_energy_per_molecule": {"rev-vdW-DF2": 4.36, "r²SCAN+rVV10": 4.36, "optB88-vdW": 4.36, "BEEF-vdW": 4.36}, "one_density_is_within_0.05_eV_of_the_lowest_in_every_method": true, "energy_of_each_added_molecule_eV": {"from 3.49 to 4.36 per nm²": {"rev-vdW-DF2": -3.1, "r²SCAN+rVV10": -3.2, "optB88-vdW": -3.7, "BEEF-vdW": -2.6}}, "note": "An added molecule's energy is a small difference between two layers, which magnifies their errors several times."}, "structure_of_one_layer": {"molecules_per_nm²": 4.36, "cell_Å": [[-2.697, 4.252, 0.0], [-2.697, -4.252, 0.0], [0.0, 0.0, 42.0]], "atoms_Å": ["Ru -2.70 -3.19 1.00 held", "Ru -1.35 -1.06 1.78 held", "Ru -4.05 1.06 3.34 held", "Ru -2.70 3.19 4.11 held", "Ru -2.70 1.05 5.72", "Ru -4.05 -1.05 6.49", "Ru -1.35 1.10 8.01", "Ru -2.69 -1.10 8.78", "Ru -2.70 1.06 1.00 held", "Ru -4.05 -1.06 1.78 held", "Ru -1.35 1.06 3.34 held", "Ru -2.70 -1.06 4.11 held", "Ru -2.70 -3.20 5.72", "Ru -1.35 -1.05 6.51", "Ru -4.04 1.08 8.02", "Ru -2.71 3.16 8.79", "O -2.91 3.58 10.80", "C -4.05 3.83 11.34", "O -5.18 3.58 10.79", "C -4.05 4.52 12.68", "C -5.43 4.79 13.26", "C -5.36 5.51 14.61", "C -6.74 5.79 15.22", "C -6.67 6.51 16.57", "C -8.04 6.78 17.18", "C -7.97 7.50 18.53", "C -9.35 7.77 19.14", "C -9.27 8.48 20.50", "C -10.64 8.74 21.13", "C -10.55 9.43 22.49", "C -11.93 9.67 23.12", "H -3.42 3.93 13.38", "H -3.50 5.47 12.52", "H -6.02 5.39 12.54", "H -5.98 3.84 13.37", "H -4.81 6.47 14.49", "H -4.76 4.91 15.32", "H -7.28 4.83 15.35", "H -7.34 6.38 14.51", "H -6.06 5.91 17.27", "H -6.12 7.46 16.44", "H -8.58 5.82 17.31", "H -8.65 7.38 16.47", "H -7.43 8.46 18.40", "H -7.37 6.90 19.23", "H -9.95 8.37 18.44", "H -9.89 6.81 19.26", "H -8.73 9.44 20.38", "H -8.65 7.88 21.19", "H -11.25 9.35 20.44", "H -11.18 7.78 21.24", "H -9.94 8.81 23.17", "H -10.02 10.39 22.38", "H -11.85 10.19 24.09", "H -12.46 8.72 23.29", "H -12.56 10.29 22.46"]}, "run_times": ["rev-vdW-DF2 relaxation of a molecule in VASP, with the learned potential PET-MAD-S choosing the steps, 2 runs (41 atoms): 335 to 336 s each on 32 vCPUs (AMD EPYC).", "single points of a molecule in VASP, in rev-vdW-DF2, optB88-vdW, BEEF-vdW (41 atoms): 373 s on 32 vCPUs (AMD EPYC).", "single points of a molecule in VASP, in r²SCAN+rVV10 (41 atoms): 443 s on 32 vCPUs (AMD EPYC).", "rev-vdW-DF2 relaxation of a molecule in VASP, with the learned potential PET-MAD-S choosing the steps (2 atoms): 160 s on 8 vCPUs (AMD EPYC).", "single points of a molecule in VASP, in rev-vdW-DF2, optB88-vdW, BEEF-vdW (2 atoms): 206 s on 8 vCPUs (AMD EPYC).", "single points of a molecule in VASP, in r²SCAN+rVV10 (2 atoms): 183 s on 8 vCPUs (AMD EPYC).", "search over packings with the learned potential PET-MAD-S and D3 (56 atoms): 281 s on 16 vCPUs (Intel Xeon).", "rev-vdW-DF2 relaxation in VASP, with the learned potential PET-MAD-S choosing the steps, 6 runs (56 to 120 atoms): 613 to 7,333 s each on 32 vCPUs (AMD EPYC, Intel Xeon).", "rev-vdW-DF2 relaxation in VASP, with the learned potential PET-MAD-S choosing the steps, 5 runs (16 to 40 atoms): 984 to 3,657 s each on 16 vCPUs (AMD EPYC, Intel Xeon).", "single points in VASP, in rev-vdW-DF2, optB88-vdW, BEEF-vdW, 3 runs (56 to 120 atoms): 1,604 to 9,756 s each on 32 vCPUs (AMD EPYC, Intel Xeon).", "single points in VASP, in rev-vdW-DF2, optB88-vdW, BEEF-vdW, 3 runs (16 to 40 atoms): 3,137 to 15,067 s each on 16 vCPUs (AMD EPYC, Intel Xeon).", "single points in VASP, in r²SCAN+rVV10, 4 runs (16 to 120 atoms): 2,535 to 19,779 s each on 32 vCPUs (AMD EPYC, Intel Xeon).", "single points in VASP, in rev-vdW-DF2, with spin, 2 runs (56 to 120 atoms): 1,485 to 3,524 s each on 32 vCPUs (AMD EPYC).", "search over packings with the learned potential PET-MAD-S and D3 (120 atoms): 652 s on 32 vCPUs (Intel Xeon)."]}